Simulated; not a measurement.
{"formula": "Ba20Ru11IrO48", "space_group": "Pm", "property": "magnetic ground state among collinear orders", "method": {"name": "r²SCAN", "program": "dft", "known_error": "On insulators without a U in our tests, it told rightly whether a magnet has a net moment or is an antiferromagnet in 124 of 135, missed measured ordered moments by 0.4 μB on average, and gave an order to 9 of 22 that really have none. Its competing phases and elements may have used any of our builds. Put on one zero, their energies agreed within 0.13 meV per atom in nine of ten, but about one magnetic run in fifty ended in another state."}, "notes": ["The moments are spins alone, and a site's is that within a sphere whose radius is about 0.4 of its atom's shortest bond. That holds only a third to three quarters of a 4d or 5d ion's spin.", "A label such as Ru1 counts that element's sites, in the structure's order.", "The values with spin–orbit coupling rest on a further run, with no atom moved and the spins started along c. All the others leave it out.", "The magnetic orders were compared without spin–orbit coupling, which is strong on Ru, and can change which is lowest."], "caution": "Some of these results are doubtful; see the notes after them.", "structure": {"cell": {"a": 10.917, "b": 5.89, "c": 19.745, "beta": 90.06}, "sites": [["Ba", "1a", 0, 0, 0], ["Ba", "1a", 0.0127, 0, 0.6238], ["Ba", "1a", 0.1524, 0, 0.4306], ["Ba", "1a", 0.1716, 0, 0.8277], ["Ba", "1a", 0.3105, 0, 0.2241], ["Ba", "1a", 0.4992, 0, 0.0086], ["Ba", "1a", 0.5127, 0, 0.3849], ["Ba", "1a", 0.6526, 0, 0.5778], ["Ba", "1a", 0.6704, 0, 0.1805], ["Ba", "1a", 0.8101, 0, 0.7846], ["Ba", "1b", 0.0848, 0.5, 0.2844], ["Ba", "1b", 0.2223, 0.5, 0.6812], ["Ba", "1b", 0.2439, 0.5, 0.0786], ["Ba", "1b", 0.3816, 0.5, 0.8847], ["Ba", "1b", 0.3953, 0.5, 0.5096], ["Ba", "1b", 0.5844, 0.5, 0.724], ["Ba", "1b", 0.7219, 0.5, 0.3277], ["Ba", "1b", 0.7423, 0.5, 0.9307], ["Ba", "1b", 0.8816, 0.5, 0.1236], ["Ba", "1b", 0.8961, 0.5, 0.4994], ["Ru", "1a", 0.3184, 0, 0.5817], ["Ru", "1a", 0.4134, 0, 0.6971], ["Ru", "1a", 0.5035, 0, 0.8242], ["Ru", "1a", 0.8188, 0, 0.4268], ["Ru", "1a", 0.9133, 0, 0.3113], ["Ru", "1a", 1.0033, 0, 0.1843], ["Ru", "1b", 0.0762, 0.5, 0.9272], ["Ru", "1b", 0.3913, 0.5, 0.3249], ["Ru", "1b", 0.5743, 0.5, 0.0818], ["Ru", "1b", 0.8908, 0.5, 0.6845], ["Ru", "1b", 0.9812, 0.5, 0.8117], ["Ir", "1b", 0.4811, 0.5, 0.1962], ["O", "1a", 0.0887, 0, 0.2772], ["O", "1a", 0.2334, 0, 0.6742], ["O", "1a", 0.388, 0, 0.8944], ["O", "1a", 0.4151, 0, 0.5021], ["O", "1a", 0.5888, 0, 0.7313], ["O", "1a", 0.7334, 0, 0.3343], ["O", "1a", 0.8878, 0, 0.1139], ["O", "1a", 0.9158, 0, 0.5064], ["O", "1b", 0.1611, 0.5, 0.8345], ["O", "1b", 0.3073, 0.5, 0.2298], ["O", "1b", 0.4795, 0.5, 1.0018], ["O", "1b", 0.5057, 0.5, 0.3956], ["O", "1b", 0.6609, 0.5, 0.1746], ["O", "1b", 0.8057, 0.5, 0.7775], ["O", "1b", 0.979, 0.5, 0.0065], ["O", "1b", 1.0059, 0.5, 0.6141], ["O", "2c", 0.1005, 0.2336, 0.1494], ["O", "2c", 0.1803, 0.2709, 0.9595], ["O", "2c", 0.2143, 0.2294, 0.5495], ["O", "2c", 0.2927, 0.2667, 0.3587], ["O", "2c", 0.3896, 0.2241, 0.7707], ["O", "2c", 0.4401, 0.234, 0.6248], ["O", "2c", 0.4557, 0.2594, 0.1231], ["O", "2c", 0.5036, 0.2741, 0.2712], ["O", "2c", 0.6008, 0.2332, 0.8592], ["O", "2c", 0.6793, 0.2724, 0.0495], ["O", "2c", 0.7149, 0.2294, 0.4591], ["O", "2c", 0.7934, 0.2666, 0.6497], ["O", "2c", 0.8896, 0.2241, 0.2377], ["O", "2c", 0.9402, 0.2341, 0.3836], ["O", "2c", 0.9547, 0.2659, 0.8839], ["O", "2c", 1.0049, 0.276, 0.738]], "relaxed_in": "r²SCAN", "starting_structure": "a guess, made by putting other elements into another crystal's structure, and relaxing or resizing it with learned potentials"}, "values": {"magnetic_order": "ferrimagnetic", "kind_of_order_is_decided_in_this_method": true, "net_moment_μB_per_formula_unit": 1.0, "magnetisation_T": 0.009, "site_moments_μB": {"Ru1": -1.21, "Ru2": 0.84, "Ru3": -1.35, "Ru4": -1.21, "Ru5": 0.84, "Ru6": -1.35, "Ru7": 1.21, "Ru8": 1.36, "Ru9": 1.08, "Ru10": 1.35, "Ru11": -0.84, "Ir": -0.12, "O1": -0.07, "O2": -0.05, "O3": -0.19, "O4": -0.15, "O5": -0.07, "O6": -0.05, "O7": -0.19, "O8": -0.15, "O9": 0.05, "O10": 0.05, "O11": 0.14, "O12": 0.2, "O13": 0.03, "O14": 0.06, "O15": 0.15, "O16": 0.19, "O17": -0.21, "O18": 0.2, "O19": -0.2, "O20": 0.21, "O21": 0.03, "O22": 0.04, "O24": 0.04, "O25": -0.21, "O26": 0.18, "O27": -0.2, "O28": 0.21, "O29": 0.03, "O30": 0.04, "O31": -0.05, "O32": -0.03}, "with_spin_orbit": {"sizes_of_spin_moments_μB": {"Ru": {"from": 0.84, "to": 1.36}, "O": {"from": 0.03, "to": 0.22}}, "net_spin_moment_μB_per_formula_unit": 1.09}, "without_it_on_the_same_k_points": {"sizes_of_spin_moments_μB": {"Ru": {"from": 0.84, "to": 1.36}, "O": {"from": 0.03, "to": 0.21}}, "net_spin_moment_μB_per_formula_unit": 1.0}, "list_of_orders_from_another_structure_or_filling": [{"order": "the ground state's order (spins opposed in all of the Ru1–Ru2 pairs at 2.42 Å, none of the Ru8–Ru9 pairs at 5.19 Å, all of the Ru6–Ru8 pairs at 5.87 Å, all of the Ru3–Ru9 pairs at 5.91 Å and all of the Ru1–Ru8 pairs at 5.92 Å)", "energy_meV_per_magnetic_atom": -42}, {"order": "spins opposed in all of the Ru1–Ru2 pairs at 2.42 Å, none of the Ru8–Ru9 pairs at 5.19 Å, all of the Ru6–Ru8 pairs at 5.87 Å, all of the Ru3–Ru9 pairs at 5.91 Å and none of the Ru1–Ru8 pairs at 5.92 Å", "energy_meV_per_magnetic_atom": -40}, {"order": "spins opposed in all of the Ru1–Ru2 pairs at 2.42 Å, none of the Ru8–Ru9 pairs at 5.19 Å, all of the Ru6–Ru8 pairs at 5.87 Å, none of the Ru3–Ru9 pairs at 5.91 Å and all of the Ru1–Ru8 pairs at 5.92 Å", "energy_meV_per_magnetic_atom": -40}, {"order": "parallel spins", "energy_meV_per_magnetic_atom": 0}]}, "ground_state": {"method": "r²SCAN", "program": "dft", "energy_above_hull_meV_per_atom": 0}, "notes_on_the_results": {"notes": ["By their coarse meshes of k-points, the list's energies can be several meV off.", "The runs in the list of orders had another structure, spin state or filling of the orbitals than the ground state, so their energies don't measure the coupling of its spins.", "Spins are opposed in all of the Ru1–Ru2 pairs at 2.50 Å and in all of the Ru4–Ru5 pairs at 2.50 Å.", "This is the lowest state found from 54 collinear starts. The list's distances and energies, per Ru, are from rougher runs with fewer k-points, on the structure to which parallel spins first relaxed. With the two compared states relaxed and with the full k-points, this state lies 26 meV per Ru below parallel spins. The list leaves out further states, from −40 up.", "Parallel spins gain 25 meV per Ru when they are relaxed from the opposed order's symmetrised structure, with the net moment held at 29 μB in the primitive cell, instead of the 23.0 that they had reached freely. That shifts atoms by up to 0.10 Å, and the gain includes any tilts or other moves that come with it. The comparison of the orders is with that state.", "The ground state's band edges weren't searched for again with spin–orbit coupling, so its gap with that may be too wide.", "Without a U, the gap in r²SCAN of a compound with moments on an open d shell can be several times too narrow."]}}